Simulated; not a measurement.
{"formula": "Y5Pd2Al4", "space_group": "Pbam", "property": "orbital make-up of the electronic states", "method": {"name": "r²SCAN, with Löwdin's projections of the states", "program": "our DFT code", "known_error": "In our tests on 61 crystals, our DFT code and VASP agreed within 0.05 eV on a centre and 1 point on a share nine times in ten, but another choice of orbitals often changes a share by 10 to 60% of itself, and typically moves a centre by 0.1 eV, or by 0.3 for an early metal's d and 0.7 for a metal's p."}, "notes": ["Our DFT code projects the states on free atoms' orbitals, made orthogonal by Löwdin's method, and our own script averages over energy, so counts and shares are approximate.", "A shell's centre is the mean energy of the middle 80% of its filled states, over all its element's atoms, and its marks are the means around their 10% and 90% points. Its count includes its share of the bonds, so a formally empty shell has one too.", "Energies are from the Fermi level, and states are counted down to −12 eV, or −17 for Y 4d and Al 3p. A shell may have gaps between its marks, so its centre is a mean and needn't be a level. Weight in a distant band can pull a mark far out, and the centre too.", "Densities of states are of both spins, and are converged to about 5%, except beside narrow peaks and in dips. Those at the Fermi level are averaged over about 0.1 eV, so beside a steep edge they take in its tail.", "The rest of the states lies in shells that aren't named, such as most elements' outer s, or in no orbital, as between the atoms. Most metals' empty p shells aren't projected on, so their neighbours' counts and shares take in part of that weight.", "The d shell of Y is wide enough to take in part of the neighbours' states, so its weight in the filled states and at the Fermi level can be too high."], "values": {"filled_shells": {"Y 4d": {"electrons_per_atom": 2.1, "centre_eV": -2.14, "lower_mark_eV": -5.0, "upper_mark_eV": -0.3}, "Pd 4d": {"electrons_per_atom": 9.2, "centre_eV": -3.77, "lower_mark_eV": -4.5, "upper_mark_eV": -2.8}, "Al 3p": {"electrons_per_atom": 2.3, "centre_eV": -2.02, "lower_mark_eV": -4.7, "upper_mark_eV": -0.5}}, "states_at_the_fermi_level_per_eV_per_atom": 0.57, "mean_states_per_eV_per_atom_in_ranges_from_the_fermi_level": {"−1.5 to 0 eV": 0.59, "−0.3 to 0 eV": 0.48, "0 to 0.3 eV": 0.58, "0 to 1.5 eV": 0.59}, "shares_at_the_fermi_level_percent": {"Y 4d": 60, "Al 3p": 25, "Pd 4d": 4, "the rest": 11}, "states_at_the_fermi_level_per_eV_per_atom_of_its_element": {"Y 4d": 0.75, "Pd 4d": 0.12, "Al 3p": 0.38}}, "structure": {"cell": {"a": 7.853, "b": 17.602, "c": 3.582}, "sites": [["Y", "2a", 0, 0, 0], ["Y", "4g", 0.1176, 0.4205, 0], ["Y", "4g", 0.2303, 0.218, 0], ["Pd", "4h", 0.0121, 0.3045, 0.5], ["Al", "4h", 0.0774, 0.8491, 0.5], ["Al", "4h", 0.2115, 0.5711, 0.5]], "relaxed_in": "r²SCAN", "starting_structure": "a guess, made by putting other elements into another crystal's structure, and relaxing or resizing it with learned potentials"}, "ground_state": {"method": "r²SCAN", "program": "our DFT code", "energy_above_hull_meV_per_atom": 22, "magnetic_order": "none"}, "notes_on_the_results": {"notes": ["Within 1.5 eV of the Fermi level the density of states, per eV and atom and averaged over about 0.1 eV, is highest (0.90) at the upper end of that range. Within 1.5 eV of the Fermi level it is lowest (0.37) at +0.60 eV."]}, "run_times": {"this_property": ["Our DFT code, r²SCAN single point with density of states (22 atoms, 150 k-points, 648-point k-mesh for the density of states): 68 s on 16 vCPUs (AMD EPYC)."]}}